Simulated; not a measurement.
{"formula": "Mn2Pt8P", "space_group": "P4/mmm", "property": "Bader charges", "method": {"name": "r²SCAN, with Bader's analysis of the density", "program": "our DFT code", "known_error": "In our tests on over 100 crystals, our DFT code's and VASP's mean charges of an element differed by 0.01 e in the median, and by about 0.3 e at most, in perchlorates, where our DFT code's match a calculation with all the electrons."}, "notes": ["Sites are numbered by element in the order of the structure's list, and are given only where an element's atoms differ by 0.05 e or more.", "A Bader charge is not an oxidation state: in a salt it's usually smaller, and in an alloy it also counts how the atoms share the space.", "Our own script averages the atoms' charges, and gives any maximum of the density on a bond between two like atoms of a non-metal or metalloid to those atoms.", "Electrons between the atoms, as in an electride, count as an atom's unless the density has a maximum there.", "The values leave out spin–orbit coupling.", "The remaining notes are on the crystal's structure and ground state.", "r²SCAN can give a metal moments that are too large, or that the real one lacks, and can choose the wrong order."], "values": {"mean_charges_e": {"Mn": 1.14, "Pt": -0.33, "P": 0.33}, "charges_of_unlike_sites_e": {"Pt1": -0.37, "Pt2": -0.41, "Pt3": -0.26}, "mean_basin_volumes_Å3": {"Mn": 9.7, "Pt": 17.0, "P": 10.8}}, "structure": {"cell": {"a": 3.908, "c": 10.852}, "sites": [["Mn", "2g", 0, 0, 0.3191], ["Pt", "2e", 0, 0.5, 0.5], ["Pt", "2h", 0.5, 0.5, 0.3193], ["Pt", "4i", 0, 0.5, 0.1336], ["P", "1c", 0.5, 0.5, 0]], "relaxed_in": "r²SCAN", "starting_structure": "a guess, made by putting other elements into another crystal's structure, and relaxing or resizing it with learned potentials"}, "ground_state": {"method": "r²SCAN", "program": "our DFT code", "energy_above_hull_meV_per_atom": 5, "magnetic_order": "ferromagnetic"}, "run_times": {"this_property": ["Our DFT code, r²SCAN single point with Bader charges (11 atoms, 648 k-points, spin-polarised): 29 s on 16 vCPUs (AMD EPYC)."]}}